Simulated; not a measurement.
{"formula": "LuSc3(BO3)4", "space_group": "P-1", "property": "effective masses", "method": {"name": "r²SCAN without spin–orbit coupling or phonons, as the bare bands' conductivity masses, averaged over each edge's carriers at 300 K", "program": "The DFT code and BoltzTraP2 26.3.1", "known_error": "In our tests against HSE06 with spin–orbit coupling, r²SCAN's mean masses were 8% off for the electrons of 12 semiconductors and 13% off for the holes of nine, which were mostly too light."}, "notes": ["A carrier's mass is the harmonic mean over directions.", "The distance to the next band is the least at one k-point, among the states within 0.1 eV of the edge.", "r²SCAN puts lutetium's filled 4f level too high, so it may form the valence top here or mix into it, where a real crystal's doesn't.", "The calculated cell is nearly 2 copies of a smaller one. That folds the bands, so the next band can be the same one, brought from another wavevector.", "The remaining notes are on the crystal's structure and ground state.", "The gap in r²SCAN is typically 20 to 30% too narrow, by our tests."], "caution": "The crystal's structure or ground state is in some doubt; see the notes after the results.", "values": {"electron_mass_mₑ": 1.9, "electron_masses_by_direction_mₑ": {"at 17° from [110]": 1.7, "at 16° from [1−11]": 2.0, "at 17° from [1−1−1]": 2.1}, "electron_density_of_states_mass_mₑ": 1.9, "effective_density_of_conduction_states_at_300_K_per_cm3": 6.8e+19, "distance_to_the_next_conduction_band_eV": 0.07, "hole_mass_mₑ": 2.3, "hole_masses_by_direction_mₑ": {"at 8° from [011]": 1.7, "at 8° from the normal to the bc plane": 2.3, "at 13° from [01−1]": 3.5}, "hole_density_of_states_mass_mₑ": 4.2, "effective_density_of_valence_states_at_300_K_per_cm3": 2.2e+20, "distance_to_the_next_valence_band_eV": 0.0}, "structure": {"cell": {"a": 4.799, "b": 5.865, "c": 7.589, "alpha": 104.85, "beta": 90.05, "gamma": 90.03}, "sites": [["Lu", "1a", 0, 0, 0], ["Sc", "1b", 0, 0, 0.5], ["Sc", "1e", 0.5, 0.5, 0], ["Sc", "1h", 0.5, 0.5, 0.5], ["B", "2i", 0.0018, 0.4951, 0.7473], ["B", "2i", 0.4982, 0.9977, 0.2562], ["O", "2i", 0.1439, 0.3538, 0.6021], ["O", "2i", 0.1491, 0.6323, 0.8919], ["O", "2i", 0.2121, 0.9985, 0.2595], ["O", "2i", 0.286, 0.4974, 0.2506], ["O", "2i", 0.3525, 0.8541, 0.6058], ["O", "2i", 0.3669, 0.1487, 0.8896]], "relaxed_in": "r²SCAN", "starting_structure": "a guess, made by putting other elements into another crystal's structure, and relaxing or resizing it with learned potentials"}, "ground_state": {"method": "r²SCAN", "program": "dft", "energy_above_hull_meV_per_atom": 6, "magnetic_order": "none"}, "notes_on_the_results": {"notes": ["The remaining notes are on the crystal's structure and ground state.", "Learned potentials relaxed some other structures of this formula and put them higher, and DFT didn't calculate them, so one may still be lower."]}, "run_times": {"this_property": ["r²SCAN single point with band energies, 5 runs (20 atoms, 48 k-points): from 9 s (bands at 141 k-points) to 23 s (bands at 320 k-points) on 16 vCPUs, summing to 79 s.", "BoltzTraP2, band interpolation and Boltzmann transport (20 atoms, 8 bands, 659 irreducible k-points): 14 s on 4 vCPUs (AMD EPYC).", "Together these used 22 vCPU-minutes."]}}